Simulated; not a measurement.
{"series": "Adsorption of the dimethylaminosilanes on fluorinated anatase TiO₂(101), with 5.2 terminal F and 5.2 bridging F per nm²", "what_changes": "the number of amino groups", "about": "These values are gathered from the members' own records, and the series may have further members that aren't given here. A pair of members is compared in the methods that have both. The methods disagree on it if two put it in opposite orders, each by more than any stated margin, and it's otherwise too close to tell if one is within that margin. Signs are counted likewise. A percentage is null where the mean size is within the margin. Agreement between methods doesn't show that they're right.", "quantities": [{"quantity": "adsorption energy, in eV", "methods_and_checks": ["Plane-wave PAW DFT, with one adsorbate in a periodic slab's cell. A learned potential proposed the poses, r²SCAN+rVV10 relaxed the best, and the other functionals took its lowest structure, which they relaxed again on metals and left as it was elsewhere, so another form may be lower in them. Each value is for the lowest structure found in which the adsorbate stays whole, counted from the clean slab and the free adsorbate, and is negative for binding. A member that reacted in every start, or in effect in its lowest structure, is missing. Reactions weren't searched for and no barrier was calculated, so a member with no remark on a lower product may be only metastable too. Members can also differ in their cell, as each one's coverage shows, and unlike surfaces in their slab's thickness and in how fully they're ended."], "members": [{"member": "SiH4", "note": "0.9 per nm²; no bond to the surface; its class is unchecked against measurements", "r²SCAN+rVV10": -0.19, "rev-vdW-DF2": -0.15, "RPBE-D3": -0.2, "HSE06-D3": -0.26, "ωB97M-V": -0.2}, {"member": "SiH3(NMe2)", "note": "0.9 per nm²; no bond to the surface; its class is unchecked against measurements; its own record has a doubt", "r²SCAN+rVV10": -0.63, "rev-vdW-DF2": -0.62, "RPBE-D3": -0.65, "HSE06-D3": -0.45}, {"member": "SiH(NMe2)3", "note": "0.9 per nm²; no bond to the surface; the search also met a lower product of a reaction, at -2.71 eV in r²SCAN+rVV10; that product may have a partly filled band, so its energy may depend more than usual on the coverage; its class is unchecked against measurements; its own record has a doubt", "r²SCAN+rVV10": -1.07, "rev-vdW-DF2": -1.01, "RPBE-D3": -1.07, "HSE06-D3": -0.78}], "agreement": {"margin": 0.05, "all methods": {"on_each_member's_sign": {"agree": 3, "disagree": 0}, "on_each_pair's_order": {"agree": 3, "disagree": 0}}, "rev-vdW-DF2 against r²SCAN+rVV10": {"on_each_member's_sign": {"agree": 3, "disagree": 0}, "on_each_pair's_order": {"agree": 3, "disagree": 0}, "mean_difference": 0.0367, "mean_absolute_difference_as_percent_of_the_mean_size": 5.8, "mean_absolute_difference_in_changes_between_members_as_percent_of_their_mean_size": 5.7}, "RPBE-D3 against r²SCAN+rVV10": {"on_each_member's_sign": {"agree": 3, "disagree": 0}, "on_each_pair's_order": {"agree": 3, "disagree": 0}, "mean_difference": -0.01, "mean_absolute_difference_as_percent_of_the_mean_size": 1.6, "mean_absolute_difference_in_changes_between_members_as_percent_of_their_mean_size": 2.3}, "HSE06-D3 against r²SCAN+rVV10": {"on_each_member's_sign": {"agree": 3, "disagree": 0}, "on_each_pair's_order": {"agree": 3, "disagree": 0}, "mean_difference": 0.133, "mean_absolute_difference_as_percent_of_the_mean_size": 28.6, "mean_absolute_difference_in_changes_between_members_as_percent_of_their_mean_size": 40.9}}}]}